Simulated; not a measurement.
{"series": "Thermal ALD on Ni(111) with H2", "what_changes": "the metal's precursor", "about": "These values are gathered from the members' own records, and the series may have further members that aren't given here. A pair of members is compared in the methods that have both. The methods disagree on it if two put it in opposite orders, each by more than any stated margin, and it's otherwise too close to tell if one is within that margin. Signs are counted likewise. A percentage is null where the mean size is within the margin. Agreement between methods doesn't show that they're right.", "quantities": [{"quantity": "the lowest temperature at which the film grows, limited or not, in K", "methods_and_checks": ["Our own mean-field simulations of thermal ALD on one face of the film, every 25 °C from 50 to 650 °C, with rate constants from plane-wave DFT: rev-vdW-DF2's structures and vibrations, and each functional's single points. Doses are 10 Pa of the precursor for 2 s and 100 Pa of each co-reactant for 10 s. optB88-vdW is close kin to rev-vdW-DF2, and RPBE has no dispersion, which can give a molecule a false barrier to landing. The model has only the film's own surface and buries free carbon only where a quantity says so, so it can miss the decomposition that ends a real window. It assumes that by-products never return, so that an uphill cycle can run, that a dose of Si or B limits itself, and that just one layer of a compound film can react in a cycle, and mixes freely. It also assumes that H and a co-reactant's own species don't crowd the precursor's, though in DFT's layers they do. Many windows rest on that, so a note gives rev-vdW-DF2's value with shared crowding where it differs. Each cycle has its own list of steps, whose choice can change a carbon-bearing precursor's growth hundreds of times, and decide whether there is any. A full layer can jam, since a step's products need their whole size in it, which can give a false lack of growth. Growth counts as the film's where it's near its composition, the precursor doesn't go on depositing with its residues, and no one foreign solid stays favoured, with over one atom a nm² of its foreign elements on the face, through all the doses (in unlimited growth, the precursor's) of the last cycle, or of most of the last ones where they swing. One usually is after some dose, so a real film may be impure. Growth doesn't count as self-limited where a longer dose of the precursor, or of a co-reactant with Al or Zn, was found to raise the deposit steeply, to several layers. All four functionals put every checked deposition from a halide, a carbonyl or RuO4 too far uphill, by about half of its enthalpy's mean size, so a lack of growth, or etching, may be false even where they agree. This model missed our pass mark against published processes (70% of each outcome right, and temperatures within 50 K, better than guessing their median and 75% in order). So did an earlier version, whose cases guided its changes. It ran at its own doses, on flat faces, and is fitted to no case, but wasn't built blind to any. Growth counted, self-limited or not, at any temperature that the paper tried, unless one foreign solid stayed favoured. The figures are rev-vdW-DF2's. Its new cases are too few for a pass. Of 6 processes that grew the metal, it grew it in 3, but all of those are just old cases with one more dose. In 6 that grew an oxide or a nitride, it grew no metal, but nothing else either. For 7 precursors, its temperatures of decomposition were a mean 219 K from the published ones (42% of the absolute temperature; +162 K with its sign), or 120 K (23%; +40 K) if their carbon can become graphite, against 85 K for guessing their median. Many of the published ones are only upper bounds, and one is disputed. On the old cases, which are no test of the changes, it grew the metal in 19 of the 24 that did (RPBE in 4, and rev-vdW-DF2 in 2 if every adsorbate crowds every other), and wrongly in 3 of the 11 that didn't. It was off by 78 K (16%; +58 K) in 18 lowest reported temperatures of growth, against 47 K for guessing, and by 267 K (50%; +255 K) in 8 of decomposition, or 126 K (24%; +37 K) with graphite, against 86 K. Temperatures outside 50 to 650 °C count as those ends, and without graphite 9 of the 15 precursors didn't decompose below 650 °C. Most of the processes that grew the metal burn the ligands of Ru, Rh or Ir, and none confirms the model's growth from a chloride, or of a silicide or an aluminide. The model also missed our pass mark on published processes for Co, Cu, Ni, Pt, W and four nitrides, with no silicide or aluminide among them. They were listed beforehand, but the model was then changed after runs on closely related cycles, and a few weren't calculated. In rev-vdW-DF2 it grew the metal in 13 of 15 that did (7 if every adsorbate crowds every other, and 4 in RPBE), though two of those were only a Cu precursor's own decomposition. The count stayed at 13 until more of nitrogen's steps were added, which made it 14, but that came after these results had been seen, so the gain is no test. It grew the metal in just 2 of 12 more that had been set aside as poorer tests. It grew a conducting nitride in 2 of 10 that did, and only from 450 °C. Of 28 that gave an oxide, another nitride or nothing, it wrongly grew the conductor in 11 (4 with that crowding), and nothing in 14. With O₂ or O₃ as the only co-reactant, all 12 processes of Co, Cu, Ni and W really gave oxides, but it gave the metal in 7. It was off by a mean 122 K (23% of the absolute temperature; +89 K with its sign) in 11 lowest reported temperatures of growth, most of all on the nitrides, against 79 K for guessing their median. In 11 temperatures of decomposition, many only bounds and none on Cu or Ni, it was off by 264 K (51%; +264 K), or 135 K (26%; +84 K) with graphite, against 66 K. Those figures count as 650 °C the 2 that didn't grow below that, and the 7 that didn't decompose (1 with graphite)."], "members": [{"member": "Ni(CH2CHCH2)2", "note": "With shared crowding, 448 K. The cycles already deposit from 398 K in rev-vdW-DF2 (solid C) and 398 K in r²SCAN+rVV10 (solid C), and only the favouring of that solid keeps this from counting. How much of it would form wasn't calculated. The model keeps such atoms on top, for another dose to remove, so a real film may be less pure, or that solid. The precursor's carbon has no sink in the model's main runs, so any that stays shuts the face, and limits the growth by assumption. A lack of deposition by the precursor alone, or a window's upper end, is therefore no sign that it's stable. In the other limit, if its carbon can also become graphite with no barrier, which may be too easy, the precursor alone first goes on depositing at 150 °C in rev-vdW-DF2. Only bare C atoms and chains become graphite, so any other fragments can jam the face, and delay that by over 100 K.", "rev-vdW-DF2": 423.0, "r²SCAN+rVV10": 448.0, "optB88-vdW": 423.0}, {"member": "Ni(CH2CHCH2)Cp", "note": "None up to 923 K in RPBE. The cycles already deposit from 473 K in rev-vdW-DF2 (solid C) and 423 K in optB88-vdW (solid C), and only the favouring of that solid keeps this from counting. How much of it would form wasn't calculated. At 350 °C rev-vdW-DF2 favours solid C after Ni(CH2CHCH2)Cp, by 1.00 eV an atom. The model keeps such atoms on top, for another dose to remove, so a real film may be less pure, or that solid. The precursor's carbon has no sink in the model's main runs, so any that stays shuts the face, and limits the growth by assumption. A lack of deposition by the precursor alone, or a window's upper end, is therefore no sign that it's stable. In the other limit, if its carbon can also become graphite with no barrier, which may be too easy, the precursor alone first goes on depositing at 300 °C in rev-vdW-DF2. Only bare C atoms and chains become graphite, so any other fragments can jam the face, and delay that by over 100 K.", "rev-vdW-DF2": 548.0, "r²SCAN+rVV10": 423.0, "optB88-vdW": 548.0}, {"member": "Ni(CO)4", "note": "Perhaps lower in RPBE. The cycles already deposit from 348 K in r²SCAN+rVV10 (solid C), and only the favouring of that solid keeps this from counting. How much of it would form wasn't calculated. With no Hubbard U, rev-vdW-DF2 forms NiO from its elements with a static energy of -1.50 eV, 40% less in size than r²SCAN+rVV10's -2.51, so it may miss an oxide. The precursor's carbon has no sink in the model's main runs, so any that stays shuts the face, and limits the growth by assumption. A lack of deposition by the precursor alone, or a window's upper end, is therefore no sign that it's stable. In the other limit, if its carbon can also become graphite with no barrier, which may be too easy, the precursor alone first goes on depositing at 75 °C in rev-vdW-DF2. Only bare C atoms and chains become graphite, so any other fragments can jam the face, and delay that by over 100 K.", "rev-vdW-DF2": 348.0, "r²SCAN+rVV10": 448.0, "optB88-vdW": 348.0}, {"member": "Ni(EtCp)2", "note": "None up to 923 K in RPBE. The cycles already deposit from 673 K in rev-vdW-DF2 (solid C), 673 K in r²SCAN+rVV10 (solid C) and 698 K in optB88-vdW (solid C), and only the favouring of that solid keeps this from counting. How much of it would form wasn't calculated. The precursor's carbon has no sink in the model's main runs, so any that stays shuts the face, and limits the growth by assumption. A lack of deposition by the precursor alone, or a window's upper end, is therefore no sign that it's stable. In the other limit, if its carbon can also become graphite with no barrier, which may be too easy, the precursor alone first goes on depositing at 350 °C in rev-vdW-DF2. Only bare C atoms and chains become graphite, so any other fragments can jam the face, and delay that by over 100 K. At 350 °C in r²SCAN+rVV10 the cycles don't settle, but swing, and their mean is given. Such swings need the model's uniform layer, and may not be real.", "rev-vdW-DF2": 698.0, "r²SCAN+rVV10": 698.0, "optB88-vdW": 723.0}, {"member": "Ni(Me-amd)2", "note": "None up to 923 K in RPBE. With shared crowding, 648 K. At 350 °C rev-vdW-DF2 favours solid C after Ni(Me-amd)2, by 0.99 eV an atom. The model keeps such atoms on top, for another dose to remove, so a real film may be less pure, or that solid. The precursor's carbon has no sink in the model's main runs, so any that stays shuts the face, and limits the growth by assumption. A lack of deposition by the precursor alone, or a window's upper end, is therefore no sign that it's stable. In the other limit, if its carbon can also become graphite with no barrier, which may be too easy, the precursor alone first goes on depositing at 300 °C in rev-vdW-DF2. Only bare C atoms and chains become graphite, so any other fragments can jam the face, and delay that by over 100 K."}, {"member": "Ni(acac)2", "note": "None up to 923 K in RPBE. At 325 °C rev-vdW-DF2 favours solid C after Ni(acac)2, by 1.01 eV an atom. The model keeps such atoms on top, for another dose to remove, so a real film may be less pure, or that solid. With no Hubbard U, rev-vdW-DF2 forms NiO from its elements with a static energy of -1.50 eV, 40% less in size than r²SCAN+rVV10's -2.51, so it may miss an oxide. The precursor's carbon has no sink in the model's main runs, so any that stays shuts the face, and limits the growth by assumption. A lack of deposition by the precursor alone, or a window's upper end, is therefore no sign that it's stable. In the other limit, if its carbon can also become graphite with no barrier, which may be too easy, the precursor alone first goes on depositing at 225 °C in rev-vdW-DF2. Only bare C atoms and chains become graphite, so any other fragments can jam the face, and delay that by over 100 K.", "rev-vdW-DF2": 498.0, "r²SCAN+rVV10": 473.0, "optB88-vdW": 473.0}, {"member": "Ni(dmap)2", "note": "None up to 923 K in RPBE. The cycles already deposit from 348 K in rev-vdW-DF2 (solid C), 423 K in r²SCAN+rVV10 (solid C) and 373 K in optB88-vdW (solid C), and only the favouring of that solid keeps this from counting. How much of it would form wasn't calculated. The model keeps such atoms on top, for another dose to remove, so a real film may be less pure, or that solid. With no Hubbard U, rev-vdW-DF2 forms NiO from its elements with a static energy of -1.50 eV, 40% less in size than r²SCAN+rVV10's -2.51, so it may miss an oxide. The precursor's carbon has no sink in the model's main runs, so any that stays shuts the face, and limits the growth by assumption. A lack of deposition by the precursor alone, or a window's upper end, is therefore no sign that it's stable. In the other limit, if its carbon can also become graphite with no barrier, which may be too easy, the precursor alone first goes on depositing at 150 °C in rev-vdW-DF2. Only bare C atoms and chains become graphite, so any other fragments can jam the face, and delay that by over 100 K.", "rev-vdW-DF2": 473.0, "r²SCAN+rVV10": 473.0, "optB88-vdW": 498.0}, {"member": "Ni(iPr-dad)2", "note": "None up to 923 K in RPBE. How much of it would form wasn't calculated. At 350 °C rev-vdW-DF2 favours solid C after Ni(iPr-dad)2, by 1.00 eV an atom. The model keeps such atoms on top, for another dose to remove, so a real film may be less pure, or that solid. The precursor's carbon has no sink in the model's main runs, so any that stays shuts the face, and limits the growth by assumption. A lack of deposition by the precursor alone, or a window's upper end, is therefore no sign that it's stable. Only bare C atoms and chains become graphite, so any other fragments can jam the face, and delay that by over 100 K.", "rev-vdW-DF2": 548.0, "r²SCAN+rVV10": 548.0, "optB88-vdW": 548.0}, {"member": "Ni(tmeda)Cl2", "note": "None up to 923 K in RPBE. How much of it would form wasn't calculated. The precursor's carbon has no sink in the model's main runs, so any that stays shuts the face, and limits the growth by assumption. A lack of deposition by the precursor alone, or a window's upper end, is therefore no sign that it's stable. In the other limit, if its carbon can also become graphite with no barrier, which may be too easy, the precursor alone first goes on depositing at 500 °C in rev-vdW-DF2. Only bare C atoms and chains become graphite, so any other fragments can jam the face, and delay that by over 100 K. Each functional takes free Ni(tmeda)Cl2 at its own lowest spin, with 0 unpaired electrons in rev-vdW-DF2, but 2 in r²SCAN+rVV10 and 2 in RPBE. On the face they all began from rev-vdW-DF2's spin, so one that favours another may bind it too weakly, by up to several tenths of an eV.", "rev-vdW-DF2": 448.0, "r²SCAN+rVV10": 548.0, "optB88-vdW": 423.0}, {"member": "NiCl2", "note": "Perhaps lower in RPBE. The model keeps such atoms on top, for another dose to remove, so a real film may be less pure, or that solid. For this halide the functionals may err downhill. rev-vdW-DF2's enthalpy of NiCl2(g) → Ni(s) + Cl2(g) at 25 °C is 0.29 eV, 63% under CCSD(T)'s 0.78 (which uses the metal's measured sublimation), and optB88-vdW's is near it. So their growth, above all by the precursor alone, may be false or begin too cold. The model doesn't let it, so any growth there may be false.", "rev-vdW-DF2": 423.0, "r²SCAN+rVV10": 473.0, "optB88-vdW": 423.0}, {"member": "NiCp(NO)", "note": "How much of it would form wasn't calculated. At 350 °C rev-vdW-DF2 favours solid C after NiCp(NO), by 1.21 eV an atom. The model keeps such atoms on top, for another dose to remove, so a real film may be less pure, or that solid. With no Hubbard U, rev-vdW-DF2 forms NiO from its elements with a static energy of -1.50 eV, 40% less in size than r²SCAN+rVV10's -2.51, so it may miss an oxide. The precursor's carbon has no sink in the model's main runs, so any that stays shuts the face, and limits the growth by assumption. A lack of deposition by the precursor alone, or a window's upper end, is therefore no sign that it's stable. In the other limit, if its carbon can also become graphite with no barrier, which may be too easy, the precursor alone first goes on depositing at 300 °C in rev-vdW-DF2. Only bare C atoms and chains become graphite, so any other fragments can jam the face, and delay that by over 100 K.", "rev-vdW-DF2": 548.0, "r²SCAN+rVV10": 523.0, "optB88-vdW": 498.0}, {"member": "NiCp2", "note": "None up to 923 K in RPBE. How much of it would form wasn't calculated. At 350 °C rev-vdW-DF2 favours solid C after NiCp2, by 1.06 eV an atom. The model keeps such atoms on top, for another dose to remove, so a real film may be less pure, or that solid. The precursor's carbon has no sink in the model's main runs, so any that stays shuts the face, and limits the growth by assumption. A lack of deposition by the precursor alone, or a window's upper end, is therefore no sign that it's stable. Only bare C atoms and chains become graphite, so any other fragments can jam the face, and delay that by over 100 K. ", "rev-vdW-DF2": 548.0, "r²SCAN+rVV10": 348.0, "optB88-vdW": 548.0}]}, {"quantity": "the lowest temperature at which the precursor by itself goes on depositing its metal, or a carbide, nitride, oxide or phosphide of it, in K", "methods_and_checks": ["Our own mean-field simulations of thermal ALD on one face of the film, every 25 °C from 50 to 650 °C, with rate constants from plane-wave DFT: rev-vdW-DF2's structures and vibrations, and each functional's single points. Doses are 10 Pa of the precursor for 2 s and 100 Pa of each co-reactant for 10 s. optB88-vdW is close kin to rev-vdW-DF2, and RPBE has no dispersion, which can give a molecule a false barrier to landing. The model has only the film's own surface and buries free carbon only where a quantity says so, so it can miss the decomposition that ends a real window. It assumes that by-products never return, so that an uphill cycle can run, that a dose of Si or B limits itself, and that just one layer of a compound film can react in a cycle, and mixes freely. It also assumes that H and a co-reactant's own species don't crowd the precursor's, though in DFT's layers they do. Many windows rest on that, so a note gives rev-vdW-DF2's value with shared crowding where it differs. Each cycle has its own list of steps, whose choice can change a carbon-bearing precursor's growth hundreds of times, and decide whether there is any. A full layer can jam, since a step's products need their whole size in it, which can give a false lack of growth. Growth counts as the film's where it's near its composition, the precursor doesn't go on depositing with its residues, and no one foreign solid stays favoured, with over one atom a nm² of its foreign elements on the face, through all the doses (in unlimited growth, the precursor's) of the last cycle, or of most of the last ones where they swing. One usually is after some dose, so a real film may be impure. Growth doesn't count as self-limited where a longer dose of the precursor, or of a co-reactant with Al or Zn, was found to raise the deposit steeply, to several layers. All four functionals put every checked deposition from a halide, a carbonyl or RuO4 too far uphill, by about half of its enthalpy's mean size, so a lack of growth, or etching, may be false even where they agree. This model missed our pass mark against published processes (70% of each outcome right, and temperatures within 50 K, better than guessing their median and 75% in order). So did an earlier version, whose cases guided its changes. It ran at its own doses, on flat faces, and is fitted to no case, but wasn't built blind to any. Growth counted, self-limited or not, at any temperature that the paper tried, unless one foreign solid stayed favoured. The figures are rev-vdW-DF2's. Its new cases are too few for a pass. Of 6 processes that grew the metal, it grew it in 3, but all of those are just old cases with one more dose. In 6 that grew an oxide or a nitride, it grew no metal, but nothing else either. For 7 precursors, its temperatures of decomposition were a mean 219 K from the published ones (42% of the absolute temperature; +162 K with its sign), or 120 K (23%; +40 K) if their carbon can become graphite, against 85 K for guessing their median. Many of the published ones are only upper bounds, and one is disputed. On the old cases, which are no test of the changes, it grew the metal in 19 of the 24 that did (RPBE in 4, and rev-vdW-DF2 in 2 if every adsorbate crowds every other), and wrongly in 3 of the 11 that didn't. It was off by 78 K (16%; +58 K) in 18 lowest reported temperatures of growth, against 47 K for guessing, and by 267 K (50%; +255 K) in 8 of decomposition, or 126 K (24%; +37 K) with graphite, against 86 K. Temperatures outside 50 to 650 °C count as those ends, and without graphite 9 of the 15 precursors didn't decompose below 650 °C. Most of the processes that grew the metal burn the ligands of Ru, Rh or Ir, and none confirms the model's growth from a chloride, or of a silicide or an aluminide. The model also missed our pass mark on published processes for Co, Cu, Ni, Pt, W and four nitrides, with no silicide or aluminide among them. They were listed beforehand, but the model was then changed after runs on closely related cycles, and a few weren't calculated. In rev-vdW-DF2 it grew the metal in 13 of 15 that did (7 if every adsorbate crowds every other, and 4 in RPBE), though two of those were only a Cu precursor's own decomposition. The count stayed at 13 until more of nitrogen's steps were added, which made it 14, but that came after these results had been seen, so the gain is no test. It grew the metal in just 2 of 12 more that had been set aside as poorer tests. It grew a conducting nitride in 2 of 10 that did, and only from 450 °C. Of 28 that gave an oxide, another nitride or nothing, it wrongly grew the conductor in 11 (4 with that crowding), and nothing in 14. With O₂ or O₃ as the only co-reactant, all 12 processes of Co, Cu, Ni and W really gave oxides, but it gave the metal in 7. It was off by a mean 122 K (23% of the absolute temperature; +89 K with its sign) in 11 lowest reported temperatures of growth, most of all on the nitrides, against 79 K for guessing their median. In 11 temperatures of decomposition, many only bounds and none on Cu or Ni, it was off by 264 K (51%; +264 K), or 135 K (26%; +84 K) with graphite, against 66 K. Those figures count as 650 °C the 2 that didn't grow below that, and the 7 that didn't decompose (1 with graphite)."], "members": [{"member": "Ni(CH2CHCH2)2", "note": "No temperature can be given in RPBE. With shared crowding, 473 K. The precursor's carbon has no sink in the model's main runs, so any that stays shuts the face, and limits the growth by assumption. A lack of deposition by the precursor alone, or a window's upper end, is therefore no sign that it's stable. In the other limit, if its carbon can also become graphite with no barrier, which may be too easy, the precursor alone first goes on depositing at 150 °C in rev-vdW-DF2. Only bare C atoms and chains become graphite, so any other fragments can jam the face, and delay that by over 100 K.", "rev-vdW-DF2": 498.0, "optB88-vdW": 473.0}, {"member": "Ni(CH2CHCH2)Cp", "note": "No temperature can be given in RPBE. With shared crowding, 798 K. The precursor's carbon has no sink in the model's main runs, so any that stays shuts the face, and limits the growth by assumption. A lack of deposition by the precursor alone, or a window's upper end, is therefore no sign that it's stable. In the other limit, if its carbon can also become graphite with no barrier, which may be too easy, the precursor alone first goes on depositing at 300 °C in rev-vdW-DF2. Only bare C atoms and chains become graphite, so any other fragments can jam the face, and delay that by over 100 K.", "rev-vdW-DF2": 823.0, "r²SCAN+rVV10": 873.0, "optB88-vdW": 798.0}, {"member": "Ni(CO)4", "note": "Perhaps lower in RPBE. With no Hubbard U, rev-vdW-DF2 forms NiO from its elements with a static energy of -1.50 eV, 40% less in size than r²SCAN+rVV10's -2.51, so it may miss an oxide. The precursor's carbon has no sink in the model's main runs, so any that stays shuts the face, and limits the growth by assumption. A lack of deposition by the precursor alone, or a window's upper end, is therefore no sign that it's stable. In the other limit, if its carbon can also become graphite with no barrier, which may be too easy, the precursor alone first goes on depositing at 75 °C in rev-vdW-DF2. Only bare C atoms and chains become graphite, so any other fragments can jam the face, and delay that by over 100 K.", "rev-vdW-DF2": 348.0, "r²SCAN+rVV10": 348.0, "optB88-vdW": 348.0, "RPBE": 323.0}, {"member": "Ni(EtCp)2", "note": "No temperature can be given in rev-vdW-DF2, r²SCAN+rVV10, optB88-vdW and RPBE. The precursor's carbon has no sink in the model's main runs, so any that stays shuts the face, and limits the growth by assumption. A lack of deposition by the precursor alone, or a window's upper end, is therefore no sign that it's stable. In the other limit, if its carbon can also become graphite with no barrier, which may be too easy, the precursor alone first goes on depositing at 350 °C in rev-vdW-DF2. Only bare C atoms and chains become graphite, so any other fragments can jam the face, and delay that by over 100 K."}, {"member": "Ni(Me-amd)2", "note": "No temperature can be given in rev-vdW-DF2, r²SCAN+rVV10, optB88-vdW and RPBE. The precursor's carbon has no sink in the model's main runs, so any that stays shuts the face, and limits the growth by assumption. A lack of deposition by the precursor alone, or a window's upper end, is therefore no sign that it's stable. In the other limit, if its carbon can also become graphite with no barrier, which may be too easy, the precursor alone first goes on depositing at 300 °C in rev-vdW-DF2. Only bare C atoms and chains become graphite, so any other fragments can jam the face, and delay that by over 100 K."}, {"member": "Ni(acac)2", "note": "No temperature can be given in rev-vdW-DF2, r²SCAN+rVV10, optB88-vdW and RPBE. With no Hubbard U, rev-vdW-DF2 forms NiO from its elements with a static energy of -1.50 eV, 40% less in size than r²SCAN+rVV10's -2.51, so it may miss an oxide. The precursor's carbon has no sink in the model's main runs, so any that stays shuts the face, and limits the growth by assumption. A lack of deposition by the precursor alone, or a window's upper end, is therefore no sign that it's stable. In the other limit, if its carbon can also become graphite with no barrier, which may be too easy, the precursor alone first goes on depositing at 225 °C in rev-vdW-DF2. Only bare C atoms and chains become graphite, so any other fragments can jam the face, and delay that by over 100 K."}, {"member": "Ni(dmap)2", "note": "No temperature can be given in r²SCAN+rVV10 and RPBE. With shared crowding, 473 K. With no Hubbard U, rev-vdW-DF2 forms NiO from its elements with a static energy of -1.50 eV, 40% less in size than r²SCAN+rVV10's -2.51, so it may miss an oxide. The precursor's carbon has no sink in the model's main runs, so any that stays shuts the face, and limits the growth by assumption. A lack of deposition by the precursor alone, or a window's upper end, is therefore no sign that it's stable. In the other limit, if its carbon can also become graphite with no barrier, which may be too easy, the precursor alone first goes on depositing at 150 °C in rev-vdW-DF2. Only bare C atoms and chains become graphite, so any other fragments can jam the face, and delay that by over 100 K.", "rev-vdW-DF2": 448.0, "optB88-vdW": 448.0}, {"member": "Ni(iPr-dad)2", "note": "No temperature can be given in rev-vdW-DF2, r²SCAN+rVV10, optB88-vdW and RPBE. The precursor's carbon has no sink in the model's main runs, so any that stays shuts the face, and limits the growth by assumption. A lack of deposition by the precursor alone, or a window's upper end, is therefore no sign that it's stable. Only bare C atoms and chains become graphite, so any other fragments can jam the face, and delay that by over 100 K."}, {"member": "Ni(tmeda)Cl2", "note": "No temperature can be given in r²SCAN+rVV10. With shared crowding, 798 K. The precursor's carbon has no sink in the model's main runs, so any that stays shuts the face, and limits the growth by assumption. A lack of deposition by the precursor alone, or a window's upper end, is therefore no sign that it's stable. In the other limit, if its carbon can also become graphite with no barrier, which may be too easy, the precursor alone first goes on depositing at 500 °C in rev-vdW-DF2. Only bare C atoms and chains become graphite, so any other fragments can jam the face, and delay that by over 100 K. Each functional takes free Ni(tmeda)Cl2 at its own lowest spin, with 0 unpaired electrons in rev-vdW-DF2, but 2 in r²SCAN+rVV10 and 2 in RPBE. On the face they all began from rev-vdW-DF2's spin, so one that favours another may bind it too weakly, by up to several tenths of an eV.", "rev-vdW-DF2": 773.0, "optB88-vdW": 823.0, "RPBE": 623.0}, {"member": "NiCl2", "note": "For this halide the functionals may err downhill. rev-vdW-DF2's enthalpy of NiCl2(g) → Ni(s) + Cl2(g) at 25 °C is 0.29 eV, 63% under CCSD(T)'s 0.78 (which uses the metal's measured sublimation), and optB88-vdW's is near it. So their growth, above all by the precursor alone, may be false or begin too cold. The model doesn't let it, so any growth there may be false.", "rev-vdW-DF2": 598.0, "r²SCAN+rVV10": 923.0, "optB88-vdW": 623.0, "RPBE": 923.0}, {"member": "NiCp(NO)", "note": "With shared crowding, 823 K. With no Hubbard U, rev-vdW-DF2 forms NiO from its elements with a static energy of -1.50 eV, 40% less in size than r²SCAN+rVV10's -2.51, so it may miss an oxide. The precursor's carbon has no sink in the model's main runs, so any that stays shuts the face, and limits the growth by assumption. A lack of deposition by the precursor alone, or a window's upper end, is therefore no sign that it's stable. In the other limit, if its carbon can also become graphite with no barrier, which may be too easy, the precursor alone first goes on depositing at 300 °C in rev-vdW-DF2. Only bare C atoms and chains become graphite, so any other fragments can jam the face, and delay that by over 100 K.", "rev-vdW-DF2": 798.0, "r²SCAN+rVV10": 773.0, "optB88-vdW": 798.0, "RPBE": 673.0}, {"member": "NiCp2", "note": "No temperature can be given in rev-vdW-DF2, r²SCAN+rVV10, optB88-vdW and RPBE. The precursor's carbon has no sink in the model's main runs, so any that stays shuts the face, and limits the growth by assumption. A lack of deposition by the precursor alone, or a window's upper end, is therefore no sign that it's stable. Only bare C atoms and chains become graphite, so any other fragments can jam the face, and delay that by over 100 K."}]}, {"quantity": "the lowest temperature at which one dose of the precursor by itself leaves a C atom a nm² in broken ligands, in K", "methods_and_checks": ["Our own mean-field simulations of thermal ALD on one face of the film, every 25 °C from 50 to 650 °C, with rate constants from plane-wave DFT: rev-vdW-DF2's structures and vibrations, and each functional's single points. Doses are 10 Pa of the precursor for 2 s and 100 Pa of each co-reactant for 10 s. optB88-vdW is close kin to rev-vdW-DF2, and RPBE has no dispersion, which can give a molecule a false barrier to landing. The model has only the film's own surface and buries free carbon only where a quantity says so, so it can miss the decomposition that ends a real window. It assumes that by-products never return, so that an uphill cycle can run, that a dose of Si or B limits itself, and that just one layer of a compound film can react in a cycle, and mixes freely. It also assumes that H and a co-reactant's own species don't crowd the precursor's, though in DFT's layers they do. Many windows rest on that, so a note gives rev-vdW-DF2's value with shared crowding where it differs. Each cycle has its own list of steps, whose choice can change a carbon-bearing precursor's growth hundreds of times, and decide whether there is any. A full layer can jam, since a step's products need their whole size in it, which can give a false lack of growth. Growth counts as the film's where it's near its composition, the precursor doesn't go on depositing with its residues, and no one foreign solid stays favoured, with over one atom a nm² of its foreign elements on the face, through all the doses (in unlimited growth, the precursor's) of the last cycle, or of most of the last ones where they swing. One usually is after some dose, so a real film may be impure. Growth doesn't count as self-limited where a longer dose of the precursor, or of a co-reactant with Al or Zn, was found to raise the deposit steeply, to several layers. All four functionals put every checked deposition from a halide, a carbonyl or RuO4 too far uphill, by about half of its enthalpy's mean size, so a lack of growth, or etching, may be false even where they agree. This model missed our pass mark against published processes (70% of each outcome right, and temperatures within 50 K, better than guessing their median and 75% in order). So did an earlier version, whose cases guided its changes. It ran at its own doses, on flat faces, and is fitted to no case, but wasn't built blind to any. Growth counted, self-limited or not, at any temperature that the paper tried, unless one foreign solid stayed favoured. The figures are rev-vdW-DF2's. Its new cases are too few for a pass. Of 6 processes that grew the metal, it grew it in 3, but all of those are just old cases with one more dose. In 6 that grew an oxide or a nitride, it grew no metal, but nothing else either. For 7 precursors, its temperatures of decomposition were a mean 219 K from the published ones (42% of the absolute temperature; +162 K with its sign), or 120 K (23%; +40 K) if their carbon can become graphite, against 85 K for guessing their median. Many of the published ones are only upper bounds, and one is disputed. On the old cases, which are no test of the changes, it grew the metal in 19 of the 24 that did (RPBE in 4, and rev-vdW-DF2 in 2 if every adsorbate crowds every other), and wrongly in 3 of the 11 that didn't. It was off by 78 K (16%; +58 K) in 18 lowest reported temperatures of growth, against 47 K for guessing, and by 267 K (50%; +255 K) in 8 of decomposition, or 126 K (24%; +37 K) with graphite, against 86 K. Temperatures outside 50 to 650 °C count as those ends, and without graphite 9 of the 15 precursors didn't decompose below 650 °C. Most of the processes that grew the metal burn the ligands of Ru, Rh or Ir, and none confirms the model's growth from a chloride, or of a silicide or an aluminide. The model also missed our pass mark on published processes for Co, Cu, Ni, Pt, W and four nitrides, with no silicide or aluminide among them. They were listed beforehand, but the model was then changed after runs on closely related cycles, and a few weren't calculated. In rev-vdW-DF2 it grew the metal in 13 of 15 that did (7 if every adsorbate crowds every other, and 4 in RPBE), though two of those were only a Cu precursor's own decomposition. The count stayed at 13 until more of nitrogen's steps were added, which made it 14, but that came after these results had been seen, so the gain is no test. It grew the metal in just 2 of 12 more that had been set aside as poorer tests. It grew a conducting nitride in 2 of 10 that did, and only from 450 °C. Of 28 that gave an oxide, another nitride or nothing, it wrongly grew the conductor in 11 (4 with that crowding), and nothing in 14. With O₂ or O₃ as the only co-reactant, all 12 processes of Co, Cu, Ni and W really gave oxides, but it gave the metal in 7. It was off by a mean 122 K (23% of the absolute temperature; +89 K with its sign) in 11 lowest reported temperatures of growth, most of all on the nitrides, against 79 K for guessing their median. In 11 temperatures of decomposition, many only bounds and none on Cu or Ni, it was off by 264 K (51%; +264 K), or 135 K (26%; +84 K) with graphite, against 66 K. Those figures count as 650 °C the 2 that didn't grow below that, and the 7 that didn't decompose (1 with graphite)."], "members": [{"member": "Ni(CH2CHCH2)2", "note": "Perhaps lower in rev-vdW-DF2, r²SCAN+rVV10 and optB88-vdW. The precursor's carbon has no sink in the model's main runs, so any that stays shuts the face, and limits the growth by assumption. A lack of deposition by the precursor alone, or a window's upper end, is therefore no sign that it's stable. In the other limit, if its carbon can also become graphite with no barrier, which may be too easy, the precursor alone first goes on depositing at 150 °C in rev-vdW-DF2. Only bare C atoms and chains become graphite, so any other fragments can jam the face, and delay that by over 100 K.", "rev-vdW-DF2": 323.0, "r²SCAN+rVV10": 323.0, "optB88-vdW": 323.0, "RPBE": 923.0}, {"member": "Ni(CH2CHCH2)Cp", "note": "None up to 923 K in RPBE. Perhaps lower in rev-vdW-DF2, r²SCAN+rVV10 and optB88-vdW. The precursor's carbon has no sink in the model's main runs, so any that stays shuts the face, and limits the growth by assumption. A lack of deposition by the precursor alone, or a window's upper end, is therefore no sign that it's stable. In the other limit, if its carbon can also become graphite with no barrier, which may be too easy, the precursor alone first goes on depositing at 300 °C in rev-vdW-DF2. Only bare C atoms and chains become graphite, so any other fragments can jam the face, and delay that by over 100 K.", "rev-vdW-DF2": 323.0, "r²SCAN+rVV10": 323.0, "optB88-vdW": 323.0}, {"member": "Ni(CO)4", "note": "None up to 923 K in rev-vdW-DF2, r²SCAN+rVV10, optB88-vdW and RPBE. With no Hubbard U, rev-vdW-DF2 forms NiO from its elements with a static energy of -1.50 eV, 40% less in size than r²SCAN+rVV10's -2.51, so it may miss an oxide. The precursor's carbon has no sink in the model's main runs, so any that stays shuts the face, and limits the growth by assumption. A lack of deposition by the precursor alone, or a window's upper end, is therefore no sign that it's stable. In the other limit, if its carbon can also become graphite with no barrier, which may be too easy, the precursor alone first goes on depositing at 75 °C in rev-vdW-DF2. Only bare C atoms and chains become graphite, so any other fragments can jam the face, and delay that by over 100 K."}, {"member": "Ni(EtCp)2", "note": "None up to 923 K in RPBE. Perhaps lower in rev-vdW-DF2, r²SCAN+rVV10 and optB88-vdW. The precursor's carbon has no sink in the model's main runs, so any that stays shuts the face, and limits the growth by assumption. A lack of deposition by the precursor alone, or a window's upper end, is therefore no sign that it's stable. In the other limit, if its carbon can also become graphite with no barrier, which may be too easy, the precursor alone first goes on depositing at 350 °C in rev-vdW-DF2. Only bare C atoms and chains become graphite, so any other fragments can jam the face, and delay that by over 100 K.", "rev-vdW-DF2": 323.0, "r²SCAN+rVV10": 323.0, "optB88-vdW": 323.0}, {"member": "Ni(Me-amd)2", "note": "None up to 923 K in RPBE. Perhaps lower in rev-vdW-DF2, r²SCAN+rVV10 and optB88-vdW. The precursor's carbon has no sink in the model's main runs, so any that stays shuts the face, and limits the growth by assumption. A lack of deposition by the precursor alone, or a window's upper end, is therefore no sign that it's stable. In the other limit, if its carbon can also become graphite with no barrier, which may be too easy, the precursor alone first goes on depositing at 300 °C in rev-vdW-DF2. Only bare C atoms and chains become graphite, so any other fragments can jam the face, and delay that by over 100 K.", "rev-vdW-DF2": 323.0, "r²SCAN+rVV10": 323.0, "optB88-vdW": 323.0}, {"member": "Ni(acac)2", "note": "None up to 923 K in RPBE. Perhaps lower in rev-vdW-DF2, r²SCAN+rVV10 and optB88-vdW. With no Hubbard U, rev-vdW-DF2 forms NiO from its elements with a static energy of -1.50 eV, 40% less in size than r²SCAN+rVV10's -2.51, so it may miss an oxide. The precursor's carbon has no sink in the model's main runs, so any that stays shuts the face, and limits the growth by assumption. A lack of deposition by the precursor alone, or a window's upper end, is therefore no sign that it's stable. In the other limit, if its carbon can also become graphite with no barrier, which may be too easy, the precursor alone first goes on depositing at 225 °C in rev-vdW-DF2. Only bare C atoms and chains become graphite, so any other fragments can jam the face, and delay that by over 100 K.", "rev-vdW-DF2": 323.0, "r²SCAN+rVV10": 323.0, "optB88-vdW": 323.0}, {"member": "Ni(dmap)2", "note": "None up to 923 K in RPBE. Perhaps lower in rev-vdW-DF2, r²SCAN+rVV10 and optB88-vdW. With no Hubbard U, rev-vdW-DF2 forms NiO from its elements with a static energy of -1.50 eV, 40% less in size than r²SCAN+rVV10's -2.51, so it may miss an oxide. The precursor's carbon has no sink in the model's main runs, so any that stays shuts the face, and limits the growth by assumption. A lack of deposition by the precursor alone, or a window's upper end, is therefore no sign that it's stable. In the other limit, if its carbon can also become graphite with no barrier, which may be too easy, the precursor alone first goes on depositing at 150 °C in rev-vdW-DF2. Only bare C atoms and chains become graphite, so any other fragments can jam the face, and delay that by over 100 K.", "rev-vdW-DF2": 323.0, "r²SCAN+rVV10": 323.0, "optB88-vdW": 323.0}, {"member": "Ni(iPr-dad)2", "note": "None up to 923 K in RPBE. Perhaps lower in rev-vdW-DF2, r²SCAN+rVV10 and optB88-vdW. The precursor's carbon has no sink in the model's main runs, so any that stays shuts the face, and limits the growth by assumption. A lack of deposition by the precursor alone, or a window's upper end, is therefore no sign that it's stable. Only bare C atoms and chains become graphite, so any other fragments can jam the face, and delay that by over 100 K.", "rev-vdW-DF2": 323.0, "r²SCAN+rVV10": 323.0, "optB88-vdW": 323.0}, {"member": "Ni(tmeda)Cl2", "note": "With shared crowding, 723 K. The precursor's carbon has no sink in the model's main runs, so any that stays shuts the face, and limits the growth by assumption. A lack of deposition by the precursor alone, or a window's upper end, is therefore no sign that it's stable. In the other limit, if its carbon can also become graphite with no barrier, which may be too easy, the precursor alone first goes on depositing at 500 °C in rev-vdW-DF2. Only bare C atoms and chains become graphite, so any other fragments can jam the face, and delay that by over 100 K. Each functional takes free Ni(tmeda)Cl2 at its own lowest spin, with 0 unpaired electrons in rev-vdW-DF2, but 2 in r²SCAN+rVV10 and 2 in RPBE. On the face they all began from rev-vdW-DF2's spin, so one that favours another may bind it too weakly, by up to several tenths of an eV.", "rev-vdW-DF2": 698.0, "r²SCAN+rVV10": 773.0, "optB88-vdW": 748.0, "RPBE": 423.0}, {"member": "NiCp(NO)", "note": "Perhaps lower in rev-vdW-DF2, r²SCAN+rVV10 and optB88-vdW. With no Hubbard U, rev-vdW-DF2 forms NiO from its elements with a static energy of -1.50 eV, 40% less in size than r²SCAN+rVV10's -2.51, so it may miss an oxide. The precursor's carbon has no sink in the model's main runs, so any that stays shuts the face, and limits the growth by assumption. A lack of deposition by the precursor alone, or a window's upper end, is therefore no sign that it's stable. In the other limit, if its carbon can also become graphite with no barrier, which may be too easy, the precursor alone first goes on depositing at 300 °C in rev-vdW-DF2. Only bare C atoms and chains become graphite, so any other fragments can jam the face, and delay that by over 100 K.", "rev-vdW-DF2": 323.0, "r²SCAN+rVV10": 323.0, "optB88-vdW": 323.0, "RPBE": 448.0}, {"member": "NiCp2", "note": "None up to 923 K in RPBE. Perhaps lower in rev-vdW-DF2, r²SCAN+rVV10 and optB88-vdW. With shared crowding, 348 K. The precursor's carbon has no sink in the model's main runs, so any that stays shuts the face, and limits the growth by assumption. A lack of deposition by the precursor alone, or a window's upper end, is therefore no sign that it's stable. Only bare C atoms and chains become graphite, so any other fragments can jam the face, and delay that by over 100 K.", "rev-vdW-DF2": 323.0, "r²SCAN+rVV10": 323.0, "optB88-vdW": 323.0}], "agreement": {"margin": 25.0, "all methods but RPBE": {"on_each_member's_sign": {"agree": 10, "disagree": 0}, "on_each_pair's_order": {"agree": 9, "disagree": 0, "too_close_to_tell": 36}}, "all methods": {"on_each_member's_sign": {"agree": 10, "disagree": 0}, "on_each_pair's_order": {"agree": 7, "disagree": 1, "too_close_to_tell": 37}}, "r²SCAN+rVV10 against rev-vdW-DF2": {"on_each_member's_sign": {"agree": 10, "disagree": 0}, "on_each_pair's_order": {"agree": 9, "disagree": 0, "too_close_to_tell": 36}, "mean_difference": 7.5, "mean_absolute_difference_as_percent_of_the_mean_size": 2.1, "mean_absolute_difference_in_changes_between_members_as_percent_of_their_mean_size": 20.0}, "optB88-vdW against rev-vdW-DF2": {"on_each_member's_sign": {"agree": 10, "disagree": 0}, "on_each_pair's_order": {"agree": 9, "disagree": 0, "too_close_to_tell": 36}, "mean_difference": 5.0, "mean_absolute_difference_as_percent_of_the_mean_size": 1.4, "mean_absolute_difference_in_changes_between_members_as_percent_of_their_mean_size": 13.3}, "RPBE against rev-vdW-DF2": {"on_each_member's_sign": {"agree": 3, "disagree": 0}, "on_each_pair's_order": {"agree": 0, "disagree": 1, "too_close_to_tell": 2}, "mean_difference": 150.0, "mean_absolute_difference_as_percent_of_the_mean_size": 74.4, "mean_absolute_difference_in_changes_between_members_as_percent_of_their_mean_size": 233.3}}}, {"quantity": "the lowest temperature at which the precursor by itself goes on depositing if its carbon can also become graphite with no barrier, in K", "methods_and_checks": ["Our own mean-field simulations of thermal ALD on one face of the film, every 25 °C from 50 to 650 °C, with rate constants from plane-wave DFT: rev-vdW-DF2's structures and vibrations, and each functional's single points. Doses are 10 Pa of the precursor for 2 s and 100 Pa of each co-reactant for 10 s. optB88-vdW is close kin to rev-vdW-DF2, and RPBE has no dispersion, which can give a molecule a false barrier to landing. The model has only the film's own surface and buries free carbon only where a quantity says so, so it can miss the decomposition that ends a real window. It assumes that by-products never return, so that an uphill cycle can run, that a dose of Si or B limits itself, and that just one layer of a compound film can react in a cycle, and mixes freely. It also assumes that H and a co-reactant's own species don't crowd the precursor's, though in DFT's layers they do. Many windows rest on that, so a note gives rev-vdW-DF2's value with shared crowding where it differs. Each cycle has its own list of steps, whose choice can change a carbon-bearing precursor's growth hundreds of times, and decide whether there is any. A full layer can jam, since a step's products need their whole size in it, which can give a false lack of growth. Growth counts as the film's where it's near its composition, the precursor doesn't go on depositing with its residues, and no one foreign solid stays favoured, with over one atom a nm² of its foreign elements on the face, through all the doses (in unlimited growth, the precursor's) of the last cycle, or of most of the last ones where they swing. One usually is after some dose, so a real film may be impure. Growth doesn't count as self-limited where a longer dose of the precursor, or of a co-reactant with Al or Zn, was found to raise the deposit steeply, to several layers. All four functionals put every checked deposition from a halide, a carbonyl or RuO4 too far uphill, by about half of its enthalpy's mean size, so a lack of growth, or etching, may be false even where they agree. This model missed our pass mark against published processes (70% of each outcome right, and temperatures within 50 K, better than guessing their median and 75% in order). So did an earlier version, whose cases guided its changes. It ran at its own doses, on flat faces, and is fitted to no case, but wasn't built blind to any. Growth counted, self-limited or not, at any temperature that the paper tried, unless one foreign solid stayed favoured. The figures are rev-vdW-DF2's. Its new cases are too few for a pass. Of 6 processes that grew the metal, it grew it in 3, but all of those are just old cases with one more dose. In 6 that grew an oxide or a nitride, it grew no metal, but nothing else either. For 7 precursors, its temperatures of decomposition were a mean 219 K from the published ones (42% of the absolute temperature; +162 K with its sign), or 120 K (23%; +40 K) if their carbon can become graphite, against 85 K for guessing their median. Many of the published ones are only upper bounds, and one is disputed. On the old cases, which are no test of the changes, it grew the metal in 19 of the 24 that did (RPBE in 4, and rev-vdW-DF2 in 2 if every adsorbate crowds every other), and wrongly in 3 of the 11 that didn't. It was off by 78 K (16%; +58 K) in 18 lowest reported temperatures of growth, against 47 K for guessing, and by 267 K (50%; +255 K) in 8 of decomposition, or 126 K (24%; +37 K) with graphite, against 86 K. Temperatures outside 50 to 650 °C count as those ends, and without graphite 9 of the 15 precursors didn't decompose below 650 °C. Most of the processes that grew the metal burn the ligands of Ru, Rh or Ir, and none confirms the model's growth from a chloride, or of a silicide or an aluminide. The model also missed our pass mark on published processes for Co, Cu, Ni, Pt, W and four nitrides, with no silicide or aluminide among them. They were listed beforehand, but the model was then changed after runs on closely related cycles, and a few weren't calculated. In rev-vdW-DF2 it grew the metal in 13 of 15 that did (7 if every adsorbate crowds every other, and 4 in RPBE), though two of those were only a Cu precursor's own decomposition. The count stayed at 13 until more of nitrogen's steps were added, which made it 14, but that came after these results had been seen, so the gain is no test. It grew the metal in just 2 of 12 more that had been set aside as poorer tests. It grew a conducting nitride in 2 of 10 that did, and only from 450 °C. Of 28 that gave an oxide, another nitride or nothing, it wrongly grew the conductor in 11 (4 with that crowding), and nothing in 14. With O₂ or O₃ as the only co-reactant, all 12 processes of Co, Cu, Ni and W really gave oxides, but it gave the metal in 7. It was off by a mean 122 K (23% of the absolute temperature; +89 K with its sign) in 11 lowest reported temperatures of growth, most of all on the nitrides, against 79 K for guessing their median. In 11 temperatures of decomposition, many only bounds and none on Cu or Ni, it was off by 264 K (51%; +264 K), or 135 K (26%; +84 K) with graphite, against 66 K. Those figures count as 650 °C the 2 that didn't grow below that, and the 7 that didn't decompose (1 with graphite)."], "members": [{"member": "Ni(CH2CHCH2)2", "note": "With shared crowding, 448 K. The precursor's carbon has no sink in the model's main runs, so any that stays shuts the face, and limits the growth by assumption. A lack of deposition by the precursor alone, or a window's upper end, is therefore no sign that it's stable. In the other limit, if its carbon can also become graphite with no barrier, which may be too easy, the precursor alone first goes on depositing at 150 °C in rev-vdW-DF2. Only bare C atoms and chains become graphite, so any other fragments can jam the face, and delay that by over 100 K.", "rev-vdW-DF2": 423.0, "r²SCAN+rVV10": 423.0, "optB88-vdW": 423.0, "RPBE": 848.0}, {"member": "Ni(CH2CHCH2)Cp", "note": "No temperature can be given in RPBE. With shared crowding, 598 K. The precursor's carbon has no sink in the model's main runs, so any that stays shuts the face, and limits the growth by assumption. A lack of deposition by the precursor alone, or a window's upper end, is therefore no sign that it's stable. In the other limit, if its carbon can also become graphite with no barrier, which may be too easy, the precursor alone first goes on depositing at 300 °C in rev-vdW-DF2. Only bare C atoms and chains become graphite, so any other fragments can jam the face, and delay that by over 100 K.", "r²SCAN+rVV10": 523.0}, {"member": "Ni(CO)4", "note": "Perhaps lower in RPBE. With no Hubbard U, rev-vdW-DF2 forms NiO from its elements with a static energy of -1.50 eV, 40% less in size than r²SCAN+rVV10's -2.51, so it may miss an oxide. The precursor's carbon has no sink in the model's main runs, so any that stays shuts the face, and limits the growth by assumption. A lack of deposition by the precursor alone, or a window's upper end, is therefore no sign that it's stable. In the other limit, if its carbon can also become graphite with no barrier, which may be too easy, the precursor alone first goes on depositing at 75 °C in rev-vdW-DF2. Only bare C atoms and chains become graphite, so any other fragments can jam the face, and delay that by over 100 K.", "rev-vdW-DF2": 348.0, "r²SCAN+rVV10": 348.0, "optB88-vdW": 348.0, "RPBE": 323.0}, {"member": "Ni(EtCp)2", "note": "No temperature can be given in RPBE. The precursor's carbon has no sink in the model's main runs, so any that stays shuts the face, and limits the growth by assumption. A lack of deposition by the precursor alone, or a window's upper end, is therefore no sign that it's stable. In the other limit, if its carbon can also become graphite with no barrier, which may be too easy, the precursor alone first goes on depositing at 350 °C in rev-vdW-DF2. Only bare C atoms and chains become graphite, so any other fragments can jam the face, and delay that by over 100 K.", "rev-vdW-DF2": 623.0, "r²SCAN+rVV10": 598.0, "optB88-vdW": 623.0}, {"member": "Ni(Me-amd)2", "note": "No temperature can be given in RPBE. The precursor's carbon has no sink in the model's main runs, so any that stays shuts the face, and limits the growth by assumption. A lack of deposition by the precursor alone, or a window's upper end, is therefore no sign that it's stable. In the other limit, if its carbon can also become graphite with no barrier, which may be too easy, the precursor alone first goes on depositing at 300 °C in rev-vdW-DF2. Only bare C atoms and chains become graphite, so any other fragments can jam the face, and delay that by over 100 K."}, {"member": "Ni(acac)2", "note": "No temperature can be given in RPBE. With no Hubbard U, rev-vdW-DF2 forms NiO from its elements with a static energy of -1.50 eV, 40% less in size than r²SCAN+rVV10's -2.51, so it may miss an oxide. The precursor's carbon has no sink in the model's main runs, so any that stays shuts the face, and limits the growth by assumption. A lack of deposition by the precursor alone, or a window's upper end, is therefore no sign that it's stable. In the other limit, if its carbon can also become graphite with no barrier, which may be too easy, the precursor alone first goes on depositing at 225 °C in rev-vdW-DF2. Only bare C atoms and chains become graphite, so any other fragments can jam the face, and delay that by over 100 K.", "rev-vdW-DF2": 498.0, "r²SCAN+rVV10": 473.0, "optB88-vdW": 473.0}, {"member": "Ni(dmap)2", "note": "No temperature can be given in RPBE. With shared crowding, 448 K. With no Hubbard U, rev-vdW-DF2 forms NiO from its elements with a static energy of -1.50 eV, 40% less in size than r²SCAN+rVV10's -2.51, so it may miss an oxide. The precursor's carbon has no sink in the model's main runs, so any that stays shuts the face, and limits the growth by assumption. A lack of deposition by the precursor alone, or a window's upper end, is therefore no sign that it's stable. In the other limit, if its carbon can also become graphite with no barrier, which may be too easy, the precursor alone first goes on depositing at 150 °C in rev-vdW-DF2. Only bare C atoms and chains become graphite, so any other fragments can jam the face, and delay that by over 100 K.", "rev-vdW-DF2": 423.0, "r²SCAN+rVV10": 448.0, "optB88-vdW": 423.0}, {"member": "Ni(iPr-dad)2", "note": "No temperature can be given in RPBE. The precursor's carbon has no sink in the model's main runs, so any that stays shuts the face, and limits the growth by assumption. A lack of deposition by the precursor alone, or a window's upper end, is therefore no sign that it's stable. Only bare C atoms and chains become graphite, so any other fragments can jam the face, and delay that by over 100 K.", "rev-vdW-DF2": 473.0, "r²SCAN+rVV10": 498.0, "optB88-vdW": 498.0}, {"member": "Ni(tmeda)Cl2", "note": "With shared crowding, 798 K. The precursor's carbon has no sink in the model's main runs, so any that stays shuts the face, and limits the growth by assumption. A lack of deposition by the precursor alone, or a window's upper end, is therefore no sign that it's stable. In the other limit, if its carbon can also become graphite with no barrier, which may be too easy, the precursor alone first goes on depositing at 500 °C in rev-vdW-DF2. Only bare C atoms and chains become graphite, so any other fragments can jam the face, and delay that by over 100 K. Each functional takes free Ni(tmeda)Cl2 at its own lowest spin, with 0 unpaired electrons in rev-vdW-DF2, but 2 in r²SCAN+rVV10 and 2 in RPBE. On the face they all began from rev-vdW-DF2's spin, so one that favours another may bind it too weakly, by up to several tenths of an eV.", "rev-vdW-DF2": 773.0, "r²SCAN+rVV10": 898.0, "optB88-vdW": 773.0, "RPBE": 598.0}, {"member": "NiCp(NO)", "note": "With shared crowding, 598 K. With no Hubbard U, rev-vdW-DF2 forms NiO from its elements with a static energy of -1.50 eV, 40% less in size than r²SCAN+rVV10's -2.51, so it may miss an oxide. The precursor's carbon has no sink in the model's main runs, so any that stays shuts the face, and limits the growth by assumption. A lack of deposition by the precursor alone, or a window's upper end, is therefore no sign that it's stable. In the other limit, if its carbon can also become graphite with no barrier, which may be too easy, the precursor alone first goes on depositing at 300 °C in rev-vdW-DF2. Only bare C atoms and chains become graphite, so any other fragments can jam the face, and delay that by over 100 K.", "r²SCAN+rVV10": 548.0, "optB88-vdW": 598.0}, {"member": "NiCp2", "note": "No temperature can be given in RPBE. The precursor's carbon has no sink in the model's main runs, so any that stays shuts the face, and limits the growth by assumption. A lack of deposition by the precursor alone, or a window's upper end, is therefore no sign that it's stable. Only bare C atoms and chains become graphite, so any other fragments can jam the face, and delay that by over 100 K.", "rev-vdW-DF2": 548.0, "r²SCAN+rVV10": 523.0, "optB88-vdW": 548.0}]}, {"quantity": "the width of the film's window of self-limited growth up to 400 °C, in K (25 for each temperature in it)", "methods_and_checks": ["Our own mean-field simulations of thermal ALD on one face of the film, every 25 °C from 50 to 650 °C, with rate constants from plane-wave DFT: rev-vdW-DF2's structures and vibrations, and each functional's single points. Doses are 10 Pa of the precursor for 2 s and 100 Pa of each co-reactant for 10 s. optB88-vdW is close kin to rev-vdW-DF2, and RPBE has no dispersion, which can give a molecule a false barrier to landing. The model has only the film's own surface and buries free carbon only where a quantity says so, so it can miss the decomposition that ends a real window. It assumes that by-products never return, so that an uphill cycle can run, that a dose of Si or B limits itself, and that just one layer of a compound film can react in a cycle, and mixes freely. It also assumes that H and a co-reactant's own species don't crowd the precursor's, though in DFT's layers they do. Many windows rest on that, so a note gives rev-vdW-DF2's value with shared crowding where it differs. Each cycle has its own list of steps, whose choice can change a carbon-bearing precursor's growth hundreds of times, and decide whether there is any. A full layer can jam, since a step's products need their whole size in it, which can give a false lack of growth. Growth counts as the film's where it's near its composition, the precursor doesn't go on depositing with its residues, and no one foreign solid stays favoured, with over one atom a nm² of its foreign elements on the face, through all the doses (in unlimited growth, the precursor's) of the last cycle, or of most of the last ones where they swing. One usually is after some dose, so a real film may be impure. Growth doesn't count as self-limited where a longer dose of the precursor, or of a co-reactant with Al or Zn, was found to raise the deposit steeply, to several layers. All four functionals put every checked deposition from a halide, a carbonyl or RuO4 too far uphill, by about half of its enthalpy's mean size, so a lack of growth, or etching, may be false even where they agree. This model missed our pass mark against published processes (70% of each outcome right, and temperatures within 50 K, better than guessing their median and 75% in order). So did an earlier version, whose cases guided its changes. It ran at its own doses, on flat faces, and is fitted to no case, but wasn't built blind to any. Growth counted, self-limited or not, at any temperature that the paper tried, unless one foreign solid stayed favoured. The figures are rev-vdW-DF2's. Its new cases are too few for a pass. Of 6 processes that grew the metal, it grew it in 3, but all of those are just old cases with one more dose. In 6 that grew an oxide or a nitride, it grew no metal, but nothing else either. For 7 precursors, its temperatures of decomposition were a mean 219 K from the published ones (42% of the absolute temperature; +162 K with its sign), or 120 K (23%; +40 K) if their carbon can become graphite, against 85 K for guessing their median. Many of the published ones are only upper bounds, and one is disputed. On the old cases, which are no test of the changes, it grew the metal in 19 of the 24 that did (RPBE in 4, and rev-vdW-DF2 in 2 if every adsorbate crowds every other), and wrongly in 3 of the 11 that didn't. It was off by 78 K (16%; +58 K) in 18 lowest reported temperatures of growth, against 47 K for guessing, and by 267 K (50%; +255 K) in 8 of decomposition, or 126 K (24%; +37 K) with graphite, against 86 K. Temperatures outside 50 to 650 °C count as those ends, and without graphite 9 of the 15 precursors didn't decompose below 650 °C. Most of the processes that grew the metal burn the ligands of Ru, Rh or Ir, and none confirms the model's growth from a chloride, or of a silicide or an aluminide. The model also missed our pass mark on published processes for Co, Cu, Ni, Pt, W and four nitrides, with no silicide or aluminide among them. They were listed beforehand, but the model was then changed after runs on closely related cycles, and a few weren't calculated. In rev-vdW-DF2 it grew the metal in 13 of 15 that did (7 if every adsorbate crowds every other, and 4 in RPBE), though two of those were only a Cu precursor's own decomposition. The count stayed at 13 until more of nitrogen's steps were added, which made it 14, but that came after these results had been seen, so the gain is no test. It grew the metal in just 2 of 12 more that had been set aside as poorer tests. It grew a conducting nitride in 2 of 10 that did, and only from 450 °C. Of 28 that gave an oxide, another nitride or nothing, it wrongly grew the conductor in 11 (4 with that crowding), and nothing in 14. With O₂ or O₃ as the only co-reactant, all 12 processes of Co, Cu, Ni and W really gave oxides, but it gave the metal in 7. It was off by a mean 122 K (23% of the absolute temperature; +89 K with its sign) in 11 lowest reported temperatures of growth, most of all on the nitrides, against 79 K for guessing their median. In 11 temperatures of decomposition, many only bounds and none on Cu or Ni, it was off by 264 K (51%; +264 K), or 135 K (26%; +84 K) with graphite, against 66 K. Those figures count as 650 °C the 2 that didn't grow below that, and the 7 that didn't decompose (1 with graphite)."], "members": [{"member": "Ni(CH2CHCH2)2", "note": "With shared crowding, 75 K. The precursor's own deposition leaves 0 K of rev-vdW-DF2's window if its carbon can also become graphite with no barrier. The model keeps such atoms on top, for another dose to remove, so a real film may be less pure, or that solid. The precursor's carbon has no sink in the model's main runs, so any that stays shuts the face, and limits the growth by assumption. A lack of deposition by the precursor alone, or a window's upper end, is therefore no sign that it's stable. In the other limit, if its carbon can also become graphite with no barrier, which may be too easy, the precursor alone first goes on depositing at 150 °C in rev-vdW-DF2. Only bare C atoms and chains become graphite, so any other fragments can jam the face, and delay that by over 100 K.", "rev-vdW-DF2": 100.0, "r²SCAN+rVV10": 150.0, "optB88-vdW": 75.0}, {"member": "Ni(CH2CHCH2)Cp", "note": "The precursor's own deposition leaves 25 K of rev-vdW-DF2's window if its carbon can also become graphite with no barrier. At 350 °C rev-vdW-DF2 favours solid C after Ni(CH2CHCH2)Cp, by 1.00 eV an atom. The model keeps such atoms on top, for another dose to remove, so a real film may be less pure, or that solid. The precursor's carbon has no sink in the model's main runs, so any that stays shuts the face, and limits the growth by assumption. A lack of deposition by the precursor alone, or a window's upper end, is therefore no sign that it's stable. In the other limit, if its carbon can also become graphite with no barrier, which may be too easy, the precursor alone first goes on depositing at 300 °C in rev-vdW-DF2. Only bare C atoms and chains become graphite, so any other fragments can jam the face, and delay that by over 100 K.", "rev-vdW-DF2": 150.0, "r²SCAN+rVV10": 200.0, "optB88-vdW": 150.0}, {"member": "Ni(CO)4", "note": "With no Hubbard U, rev-vdW-DF2 forms NiO from its elements with a static energy of -1.50 eV, 40% less in size than r²SCAN+rVV10's -2.51, so it may miss an oxide. The precursor's carbon has no sink in the model's main runs, so any that stays shuts the face, and limits the growth by assumption. A lack of deposition by the precursor alone, or a window's upper end, is therefore no sign that it's stable. In the other limit, if its carbon can also become graphite with no barrier, which may be too easy, the precursor alone first goes on depositing at 75 °C in rev-vdW-DF2. Only bare C atoms and chains become graphite, so any other fragments can jam the face, and delay that by over 100 K.", "rev-vdW-DF2": 0.0, "r²SCAN+rVV10": 0.0, "optB88-vdW": 0.0}, {"member": "Ni(EtCp)2", "note": "The precursor's carbon has no sink in the model's main runs, so any that stays shuts the face, and limits the growth by assumption. A lack of deposition by the precursor alone, or a window's upper end, is therefore no sign that it's stable. In the other limit, if its carbon can also become graphite with no barrier, which may be too easy, the precursor alone first goes on depositing at 350 °C in rev-vdW-DF2. Only bare C atoms and chains become graphite, so any other fragments can jam the face, and delay that by over 100 K. At 350 °C in r²SCAN+rVV10 the cycles don't settle, but swing, and their mean is given. Such swings need the model's uniform layer, and may not be real.", "rev-vdW-DF2": 0.0, "r²SCAN+rVV10": 0.0, "optB88-vdW": 0.0}, {"member": "Ni(Me-amd)2", "note": "With shared crowding, 50 K. The precursor's own deposition leaves 0 K of rev-vdW-DF2's window if its carbon can also become graphite with no barrier. At 350 °C rev-vdW-DF2 favours solid C after Ni(Me-amd)2, by 0.99 eV an atom. The model keeps such atoms on top, for another dose to remove, so a real film may be less pure, or that solid. The precursor's carbon has no sink in the model's main runs, so any that stays shuts the face, and limits the growth by assumption. A lack of deposition by the precursor alone, or a window's upper end, is therefore no sign that it's stable. In the other limit, if its carbon can also become graphite with no barrier, which may be too easy, the precursor alone first goes on depositing at 300 °C in rev-vdW-DF2. Only bare C atoms and chains become graphite, so any other fragments can jam the face, and delay that by over 100 K."}, {"member": "Ni(acac)2", "note": "The precursor's own deposition leaves 0 K of rev-vdW-DF2's window if its carbon can also become graphite with no barrier. At 325 °C rev-vdW-DF2 favours solid C after Ni(acac)2, by 1.01 eV an atom. The model keeps such atoms on top, for another dose to remove, so a real film may be less pure, or that solid. With no Hubbard U, rev-vdW-DF2 forms NiO from its elements with a static energy of -1.50 eV, 40% less in size than r²SCAN+rVV10's -2.51, so it may miss an oxide. The precursor's carbon has no sink in the model's main runs, so any that stays shuts the face, and limits the growth by assumption. A lack of deposition by the precursor alone, or a window's upper end, is therefore no sign that it's stable. In the other limit, if its carbon can also become graphite with no barrier, which may be too easy, the precursor alone first goes on depositing at 225 °C in rev-vdW-DF2. Only bare C atoms and chains become graphite, so any other fragments can jam the face, and delay that by over 100 K.", "rev-vdW-DF2": 200.0, "r²SCAN+rVV10": 225.0, "optB88-vdW": 225.0}, {"member": "Ni(dmap)2", "note": "With shared crowding, 50 K. The model keeps such atoms on top, for another dose to remove, so a real film may be less pure, or that solid. With no Hubbard U, rev-vdW-DF2 forms NiO from its elements with a static energy of -1.50 eV, 40% less in size than r²SCAN+rVV10's -2.51, so it may miss an oxide. The precursor's carbon has no sink in the model's main runs, so any that stays shuts the face, and limits the growth by assumption. A lack of deposition by the precursor alone, or a window's upper end, is therefore no sign that it's stable. In the other limit, if its carbon can also become graphite with no barrier, which may be too easy, the precursor alone first goes on depositing at 150 °C in rev-vdW-DF2. Only bare C atoms and chains become graphite, so any other fragments can jam the face, and delay that by over 100 K.", "rev-vdW-DF2": 150.0, "r²SCAN+rVV10": 225.0}, {"member": "Ni(iPr-dad)2", "note": "The precursor's own deposition leaves 0 K of rev-vdW-DF2's window if its carbon can also become graphite with no barrier. At 350 °C rev-vdW-DF2 favours solid C after Ni(iPr-dad)2, by 1.00 eV an atom. The model keeps such atoms on top, for another dose to remove, so a real film may be less pure, or that solid. The precursor's carbon has no sink in the model's main runs, so any that stays shuts the face, and limits the growth by assumption. A lack of deposition by the precursor alone, or a window's upper end, is therefore no sign that it's stable. Only bare C atoms and chains become graphite, so any other fragments can jam the face, and delay that by over 100 K.", "rev-vdW-DF2": 150.0, "r²SCAN+rVV10": 150.0, "optB88-vdW": 150.0}, {"member": "Ni(tmeda)Cl2", "note": "The precursor's carbon has no sink in the model's main runs, so any that stays shuts the face, and limits the growth by assumption. A lack of deposition by the precursor alone, or a window's upper end, is therefore no sign that it's stable. In the other limit, if its carbon can also become graphite with no barrier, which may be too easy, the precursor alone first goes on depositing at 500 °C in rev-vdW-DF2. Only bare C atoms and chains become graphite, so any other fragments can jam the face, and delay that by over 100 K. Each functional takes free Ni(tmeda)Cl2 at its own lowest spin, with 0 unpaired electrons in rev-vdW-DF2, but 2 in r²SCAN+rVV10 and 2 in RPBE. On the face they all began from rev-vdW-DF2's spin, so one that favours another may bind it too weakly, by up to several tenths of an eV.", "r²SCAN+rVV10": 150.0}, {"member": "NiCl2", "note": "The model keeps such atoms on top, for another dose to remove, so a real film may be less pure, or that solid. For this halide the functionals may err downhill. rev-vdW-DF2's enthalpy of NiCl2(g) → Ni(s) + Cl2(g) at 25 °C is 0.29 eV, 63% under CCSD(T)'s 0.78 (which uses the metal's measured sublimation), and optB88-vdW's is near it. So their growth, above all by the precursor alone, may be false or begin too cold. The model doesn't let it, so any growth there may be false.", "r²SCAN+rVV10": 225.0}, {"member": "NiCp(NO)", "note": "With shared crowding, 175 K. The precursor's own deposition leaves 25 K of rev-vdW-DF2's window if its carbon can also become graphite with no barrier. At 350 °C rev-vdW-DF2 favours solid C after NiCp(NO), by 1.21 eV an atom. The model keeps such atoms on top, for another dose to remove, so a real film may be less pure, or that solid. With no Hubbard U, rev-vdW-DF2 forms NiO from its elements with a static energy of -1.50 eV, 40% less in size than r²SCAN+rVV10's -2.51, so it may miss an oxide. The precursor's carbon has no sink in the model's main runs, so any that stays shuts the face, and limits the growth by assumption. A lack of deposition by the precursor alone, or a window's upper end, is therefore no sign that it's stable. In the other limit, if its carbon can also become graphite with no barrier, which may be too easy, the precursor alone first goes on depositing at 300 °C in rev-vdW-DF2. Only bare C atoms and chains become graphite, so any other fragments can jam the face, and delay that by over 100 K.", "rev-vdW-DF2": 150.0, "r²SCAN+rVV10": 175.0, "optB88-vdW": 175.0}, {"member": "NiCp2", "note": "With shared crowding, 175 K. The precursor's own deposition leaves 0 K of rev-vdW-DF2's window if its carbon can also become graphite with no barrier. At 350 °C rev-vdW-DF2 favours solid C after NiCp2, by 1.06 eV an atom. The model keeps such atoms on top, for another dose to remove, so a real film may be less pure, or that solid. The precursor's carbon has no sink in the model's main runs, so any that stays shuts the face, and limits the growth by assumption. A lack of deposition by the precursor alone, or a window's upper end, is therefore no sign that it's stable. Only bare C atoms and chains become graphite, so any other fragments can jam the face, and delay that by over 100 K. ", "rev-vdW-DF2": 150.0, "optB88-vdW": 150.0}]}]}